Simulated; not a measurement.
{"material": "R-3m RbLuS₂(10-14) on R-3m BaTiF₆(01-12)", "family": "junctions of semiconductors and insulators", "design": {"substrate": "BaTiF6", "film": "RbLuS2", "fit": 1}, "method": "One abrupt interface between two stoichiometric slabs in vacuum, at 0 K, with the film strained to the substrate. Indices are on the axes of each space group's standard setting. Each crystal was relaxed beforehand in r²SCAN+rVV10 in VASP. The learned potential PET-MAD ranked its faces and endings, and with D3 chose the arrangement, and but for magnetic metals and some other magnets set the film's thinning and inner displacements and each slab's far face, which DFT holds as they are. r²SCAN+rVV10 in our DFT code (PAW, 480 eV, dipole correction) relaxed up to 6 Å on each side of the interface, and the same atoms of each slab alone, for up to three pairs of endings. The values are those of the pair with the highest work of separation less the cost of its two cuts, which is the potential's less what the bare slabs gain in DFT. Band edges are those of the unstrained bulk crystals in HSE06, plus any spin–orbit shift from r²SCAN in VASP, lined up by the atoms' potentials in each slab's middle, and followed to the interface along any field there.", "check_against_measurements": {"summary": "The valence offsets were compared with published measurements on 103 pairs, whatever face was measured, and the conduction offsets on 40, many of them derived from measured gaps. They were 0.91 and 0.93 eV off (root mean square). Half of the valence offsets were within 0.38 eV, but 19 missed by over 1 eV, and the worst by 3.9 eV. Sorted afterwards, those with a face that is said to be made neutral by a partly filled plane, or with a warning of a field, did no better than predicting no change, and those with a gap of over 6 eV were about 1.2 eV off. The work and the dipole are unchecked. About a fifth of the library was added after this comparison: most of its magnets, ordered alloys and semimetals, every crystal of over 24 atoms, and those with Pr, Nd or a noble gas.", "properties": {"valence offset": {"bar": "missed, with a mean error in a change of 0.92 eV, against a bar of 0.35 and 1.76 for predicting no change", "least_change_taken_as_resolved": "0.95 eV"}, "conduction offset": {"bar": "missed, with a mean error in a change of 0.70 eV, against a bar of 0.35 and 1.42 for predicting no change", "least_change_taken_as_resolved": "0.95 eV"}}}, "known_limit": "Where our DFT code holds a lanthanide's 4f shell in the core, it uses pslibrary's PAW files with an added f projector. That projector was set by agreement with VASP, so a repeat in VASP isn't wholly independent.", "warnings": ["The 4f electrons of Lu are held in the core, as for a trivalent atom, by pslibrary's PAW files with an added f projector that was set by agreement with VASP.", "Nothing tests how far the two crystals would react in time, or whether this interface could be grown. Other faces, endings or oxygen contents can give very different values."], "caution": "Some of these results are doubtful; see the notes after them.", "substrate": {"formula": "BaTiF6", "space_group": "R-3m", "lattice_lengths_A": [7.346, 7.346, 7.177], "face": "(01-12)", "cells_in_the_ending": 1, "outer_planes_before_relaxing": "F, F₂ at 1.1 Å, BaTi at 1.7 Å, F₂ at 2.3 Å", "on_the_relaxed_bare_face": "each element's outermost atom lies at a depth of 0.0 Å for F, 1.6 Å for Ti and 1.9 Å for Ba", "hse06_gap_eV": 6.64, "r2scan_rvv10_gap_without_spin_orbit_coupling_eV": 4.98, "spin_orbit_coupling_included": true, "bare_ionisation_energy_eV": 10.26, "bare_electron_affinity_eV": 3.63}, "film": {"formula": "RbLuS2", "space_group": "R-3m", "lattice_lengths_A": [3.949, 3.949, 22.801], "face": "(10-14)", "cells_in_the_ending": 1, "outer_planes_before_relaxing": "RbLuS, S at 0.5 Å, RbLuS at 3.1 Å", "on_the_relaxed_bare_face": "each element's outermost atom lies at a depth of 0.0 Å for Rb, 0.1 Å for S and 0.6 Å for Lu", "note": "The lattice lengths are the unstrained crystal's, and the bare levels the strained film's.", "hse06_gap_eV": 3.23, "r2scan_rvv10_gap_without_spin_orbit_coupling_eV": 2.69, "spin_orbit_coupling_included": true, "bare_ionisation_energy_eV": 5.09, "bare_electron_affinity_eV": 1.86}, "fit": "3 cells of RbLuS₂(10-14) on 3 of BaTiF₆(01-12), with [20-2-1] along [2-201], in 107.3 Å² and 228 atoms; the film is strained by +4.7% and −2.4% in the plane and −0.1% along its normal", "values": {"valence_offset_eV": 4.99, "conduction_offset_eV": 1.58, "work_of_separation_J_per_m2": 0.69, "shortest_distance_across_A": 2.1, "interface_dipole_eV": -0.19, "alignment": "staggered (type II), with the lower conduction edge in BaTiF₆ and the higher valence edge in RbLuS₂"}, "standard_errors": {}, "definitions": {"valence_offset_eV": "The film's valence edge less the substrate's.", "conduction_offset_eV": "The film's conduction edge less the substrate's.", "work_of_separation_J_per_m2": "The energy to part the interface into two relaxed slabs, with the film still strained.", "shortest_distance_across_A": "The shortest distance between an atom of the substrate and one of the film.", "interface_dipole_eV": "How far joining raises the film's levels against the substrate's, from where a common vacuum level puts them."}, "search": ["the learned potential PET-MAD, with D3's dispersion, relaxed 32 placings, and has a work of separation of 0.84 J/m² for this one", "BaTiF₆ ends, before relaxing and in one cell of its face, in F, F₂ at 1.1 Å, BaTi at 1.7 Å, F₂ at 2.3 Å", "RbLuS₂ ends, before relaxing and in one cell of its face, in RbLuS, S at 0.5 Å, RbLuS at 3.1 Å"], "other_endings": [], "bonding": "shortest distance across 2.10 Å (Lu–F, the film's atom first); contacts within 1.17 times their covalent radii and 0.7 Å of both atoms' shortest: Lu–F 2.8 per nm² at 2.10–2.47 Å, S–Ti 0.9 per nm² at 2.39 Å, Rb–F 4.7 per nm² at 2.63–3.03 Å, S–Ba 1.9 per nm² at 3.15–3.45 Å", "structure": {"cell_A": [[4.869, 7.346, 0.0], [-9.738, 7.346, 0.0], [0.0, 0.0, 51.84]], "symbols": "F F F Ba Ti F F F F F F Ba Ti F F F F F F Ba Ti F F F F F F Ba Ti F F F F F F Ba Ti F F F F F F Ba Ti F F F F F F Ba Ti F F F F F F Ba Ti F F F F F F Ba Ti F F F F F F Ba Ti F F F F F F Ba Ti F F F F F F Ba Ti F F F F F F Ba Ti F F F F F F Ba Ti F F F F F F Ba Ti F F F F F F Ba Ti F F F F F F Ba Ti F F F F F F Ba Ti F F F S Rb Lu S S Rb Lu S S Rb Lu S S Rb Lu S S Rb Lu S S Rb Lu S S Rb Lu S S Rb Lu S S Rb Lu S S Rb Lu S S Rb Lu S S Rb Lu S S Rb Lu S S Rb Lu S S Rb Lu S S Rb Lu S S Rb Lu S S Rb Lu S S Rb Lu S S Rb Lu S S Rb Lu S", "substrate_atoms": 144, "positions_from_the_learned_potential_A": [[-1.77, 7.35, 6.55], [-4.71, 8.8, 7.64], [-4.71, 13.24, 7.64], [-3.32, 11.02, 8.46], [-0.91, 7.35, 8.11], [-7.02, 6.06, 8.85], [-2.15, 8.63, 8.85], [-0.95, 11.02, 9.66], [-0.16, 7.35, 9.88], [-3.92, 12.3, 10.81], [-3.92, 9.74, 10.81], [-2.67, 7.35, 11.29], [-0.26, 11.02, 11.43], [-1.46, 9.73, 12.0], [-6.33, 4.96, 12.0], [-0.33, 7.35, 12.82], [-4.38, 11.02, 13.13], [-3.24, 8.64, 13.92], [-3.24, 13.4, 13.92], [-2.02, 11.02, 14.53], [-4.45, 7.35, 14.53], [-5.66, 6.05, 15.15], [-0.79, 8.64, 15.15], [-4.52, 11.02, 15.94], [-3.7, 7.35, 16.25], [-2.57, 12.31, 17.04], [-2.57, 9.73, 17.04], [-1.34, 7.35, 17.66], [-3.78, 11.02, 17.66], [-0.12, 9.73, 18.28], [-4.98, 4.97, 18.28], [-3.85, 7.35, 19.07], [-3.03, 11.02, 19.38], [-1.86, 8.58, 20.21], [-6.82, 6.07, 20.33], [-0.74, 11.01, 20.73], [-3.06, 7.28, 20.76], [-4.42, 13.4, 21.33], [-4.25, 8.58, 21.39], [-3.53, 11.09, 22.61], [-2.37, 7.18, 22.51], [-6.26, 4.81, 23.51], [-1.46, 9.65, 23.03], [-5.08, 7.25, 23.6], [-2.52, 10.77, 24.09], [-3.53, 9.28, 24.62], [-3.45, 12.02, 25.23], [-1.23, 10.28, 25.45], [-6.64, 7.35, 6.55], [0.16, 1.45, 7.64], [0.16, 5.89, 7.64], [1.55, 3.67, 8.46], [-5.78, 7.35, 8.11], [2.72, 6.06, 8.85], [-7.02, 8.63, 8.85], [-5.82, 11.02, 9.66], [-5.03, 7.35, 9.88], [0.95, 4.95, 10.81], [0.95, 2.39, 10.81], [-7.54, 7.35, 11.29], [-5.13, 11.02, 11.43], [-6.33, 9.73, 12.0], [-6.33, 12.3, 12.0], [-5.2, 7.35, 12.82], [0.49, 3.67, 13.13], [-8.11, 8.64, 13.92], [1.63, 6.05, 13.92], [-6.88, 11.02, 14.53], [-9.32, 7.35, 14.53], [-5.66, 13.4, 15.15], [-5.66, 8.64, 15.15], [0.35, 3.67, 15.94], [-8.57, 7.35, 16.25], [2.3, 4.97, 17.04], [-7.44, 9.73, 17.04], [-6.21, 7.35, 17.66], [1.09, 3.67, 17.66], [-4.98, 9.73, 18.28], [-4.98, 12.31, 18.28], [-8.72, 7.35, 19.07], [1.84, 3.67, 19.38], [-6.83, 8.62, 20.32], [2.88, 6.06, 20.27], [-5.56, 11.02, 20.71], [-8.09, 7.35, 20.81], [0.49, 6.22, 21.54], [0.45, 1.3, 21.46], [1.75, 3.7, 22.06], [-7.46, 7.27, 22.62], [-6.01, 12.33, 23.23], [-6.01, 9.72, 23.06], [4.68, 7.46, 23.95], [-7.22, 11.0, 23.78], [1.45, 2.22, 24.29], [1.32, 4.96, 24.34], [-6.37, 10.86, 25.39], [3.1, 7.35, 6.55], [0.16, 8.8, 7.64], [-4.71, 5.89, 7.64], [-3.32, 3.67, 8.46], [3.95, 7.35, 8.11], [-2.15, 6.06, 8.85], [2.72, 8.63, 8.85], [-0.95, 3.67, 9.66], [4.71, 7.35, 9.88], [-3.92, 4.95, 10.81], [0.95, 9.74, 10.81], [2.2, 7.35, 11.29], [-0.26, 3.67, 11.43], [-1.46, 2.39, 12.0], [-1.47, 4.96, 12.0], [4.54, 7.35, 12.82], [-4.38, 3.67, 13.13], [1.63, 8.64, 13.92], [-3.24, 6.05, 13.92], [-2.02, 3.67, 14.53], [0.42, 7.35, 14.53], [-0.79, 6.05, 15.15], [-0.79, 1.29, 15.15], [-4.52, 3.67, 15.94], [1.16, 7.35, 16.25], [-2.57, 4.97, 17.04], [-2.57, 2.38, 17.04], [3.53, 7.35, 17.66], [-3.78, 3.67, 17.66], [-0.12, 2.38, 18.28], [-0.12, 4.97, 18.28], [1.02, 7.35, 19.07], [-3.03, 3.67, 19.38], [2.98, 8.64, 20.15], [-1.88, 6.02, 20.11], [-0.63, 3.72, 20.72], [1.73, 7.42, 20.77], [-4.28, 5.95, 21.36], [0.63, 8.82, 21.37], [-2.14, 4.28, 22.82], [2.48, 7.53, 22.52], [-1.3, 5.4, 25.1], [-1.07, 2.73, 24.58], [0.13, 7.52, 23.97], [-2.49, 3.92, 24.64], [1.15, 10.01, 24.11], [-3.78, 5.3, 24.74], [2.44, 7.52, 25.37], [2.24, 4.07, 45.24], [-0.81, 2.99, 45.29], [1.59, 6.63, 44.77], [4.28, 6.92, 44.79], [1.62, 6.7, 42.21], [1.85, 3.22, 42.12], [4.32, 6.98, 42.1], [-7.63, 7.2, 41.88], [4.27, 6.9, 39.4], [1.26, 5.91, 39.16], [-1.17, 2.24, 39.16], [1.49, 2.48, 38.92], [-1.25, 2.23, 36.47], [3.85, 6.15, 36.23], [1.41, 2.47, 36.23], [-5.66, 10.06, 35.99], [1.34, 2.47, 33.54], [-1.68, 1.48, 33.3], [0.76, 5.15, 33.3], [3.43, 5.39, 33.06], [0.7, 5.08, 30.62], [0.93, 1.69, 30.2], [3.37, 5.34, 30.37], [-3.69, 12.91, 30.19], [3.34, 5.25, 27.8], [-6.19, 9.17, 27.4], [-3.7, 12.76, 27.51], [-9.22, 7.98, 27.06], [-1.0, 6.52, 45.24], [-4.06, 5.44, 45.29], [-1.66, 9.08, 44.77], [1.04, 9.37, 44.79], [-1.62, 9.15, 42.21], [-1.39, 5.67, 42.12], [1.08, 9.43, 42.1], [-1.14, 2.3, 41.88], [1.03, 9.34, 39.4], [-1.99, 8.36, 39.16], [-4.42, 4.69, 39.16], [-1.75, 4.93, 38.92], [-4.5, 4.68, 36.47], [0.6, 8.59, 36.23], [-1.83, 4.92, 36.23], [0.84, 5.16, 35.99], [-1.91, 4.91, 33.54], [-4.92, 3.93, 33.3], [-2.49, 7.6, 33.3], [0.18, 7.84, 33.06], [-2.54, 7.52, 30.63], [-2.28, 4.18, 30.18], [0.13, 7.77, 30.32], [2.8, 8.05, 30.16], [0.07, 7.79, 27.65], [0.48, 4.12, 26.8], [2.76, 7.83, 27.45], [-2.75, 3.33, 27.03], [-4.25, 8.97, 45.24], [-7.3, 7.88, 45.29], [-4.9, 11.52, 44.77], [-2.21, 11.82, 44.79], [-4.87, 11.6, 42.21], [-4.64, 8.12, 42.12], [-2.17, 11.88, 42.1], [-4.38, 4.75, 41.88], [-2.22, 11.79, 39.4], [-5.23, 10.81, 39.16], [-7.67, 7.13, 39.16], [-5.0, 7.37, 38.92], [-7.75, 7.13, 36.47], [-2.64, 11.04, 36.23], [-5.08, 7.37, 36.23], [-2.41, 7.61, 35.99], [-5.16, 7.36, 33.54], [-8.17, 6.38, 33.3], [-5.73, 10.05, 33.3], [-3.07, 10.29, 33.06], [-5.8, 9.97, 30.65], [-5.54, 6.57, 30.35], [-3.12, 10.21, 30.39], [-0.42, 10.47, 30.2], [-3.2, 10.11, 27.82], [-2.88, 6.83, 27.1], [-0.57, 10.52, 27.53], [-5.96, 5.78, 27.28]], "relaxed_positions_A": [[-1.77, 7.35, 6.55], [-4.71, 8.8, 7.64], [-4.71, 13.24, 7.64], [-3.32, 11.02, 8.46], [-0.91, 7.35, 8.11], [-7.02, 6.06, 8.85], [-2.15, 8.63, 8.85], [-0.95, 11.02, 9.66], [-0.16, 7.35, 9.88], [-3.92, 12.3, 10.81], [-3.92, 9.74, 10.81], [-2.67, 7.35, 11.29], [-0.26, 11.02, 11.43], [-1.46, 9.73, 12.0], [-6.33, 4.96, 12.0], [-0.33, 7.35, 12.82], [-4.38, 11.02, 13.13], [-3.24, 8.64, 13.92], [-3.24, 13.4, 13.92], [-2.02, 11.02, 14.53], [-4.45, 7.35, 14.53], [-5.66, 6.05, 15.15], [-0.79, 8.64, 15.15], [-4.52, 11.02, 15.94], [-3.7, 7.35, 16.25], [-2.57, 12.31, 17.04], [-2.57, 9.73, 17.04], [-1.34, 7.35, 17.66], [-3.78, 11.02, 17.66], [-0.12, 9.73, 18.28], [-4.98, 4.97, 18.28], [-3.85, 7.35, 19.07], [-3.03, 11.02, 19.38], [-1.87, 8.59, 20.19], [-6.81, 6.07, 20.26], [-0.74, 11.02, 20.82], [-3.06, 7.29, 20.79], [-4.39, 13.4, 21.3], [-4.25, 8.58, 21.39], [-3.49, 11.08, 22.55], [-2.36, 7.18, 22.51], [-6.24, 4.8, 23.43], [-1.46, 9.63, 23.01], [-5.09, 7.24, 23.73], [-2.52, 10.78, 24.08], [-3.53, 9.3, 24.56], [-3.46, 12.04, 25.14], [-1.21, 10.3, 25.4], [-6.64, 7.35, 6.55], [0.16, 1.45, 7.64], [0.16, 5.89, 7.64], [1.55, 3.67, 8.46], [-5.78, 7.35, 8.11], [2.72, 6.06, 8.85], [-7.02, 8.63, 8.85], [-5.82, 11.02, 9.66], [-5.03, 7.35, 9.88], [0.95, 4.95, 10.81], [0.95, 2.39, 10.81], [-7.54, 7.35, 11.29], [-5.13, 11.02, 11.43], [-6.33, 9.73, 12.0], [-6.33, 12.3, 12.0], [-5.2, 7.35, 12.82], [0.49, 3.67, 13.13], [-8.11, 8.64, 13.92], [1.63, 6.05, 13.92], [-6.88, 11.02, 14.53], [-9.32, 7.35, 14.53], [-5.66, 13.4, 15.15], [-5.66, 8.64, 15.15], [0.35, 3.67, 15.94], [-8.57, 7.35, 16.25], [2.3, 4.97, 17.04], [-7.44, 9.73, 17.04], [-6.21, 7.35, 17.66], [1.09, 3.67, 17.66], [-4.98, 9.73, 18.28], [-4.98, 12.31, 18.28], [-8.72, 7.35, 19.07], [1.84, 3.67, 19.38], [-6.81, 8.62, 20.25], [2.89, 6.06, 20.23], [-5.55, 11.02, 20.75], [-8.06, 7.35, 20.81], [0.49, 6.23, 21.52], [0.49, 1.3, 21.45], [1.76, 3.73, 22.07], [-7.42, 7.25, 22.59], [-6.0, 12.32, 23.21], [-6.02, 9.71, 23.02], [4.7, 7.46, 23.98], [-7.2, 10.99, 23.81], [1.47, 2.21, 24.25], [1.37, 4.97, 24.39], [-6.29, 10.79, 25.35], [3.1, 7.35, 6.55], [0.16, 8.8, 7.64], [-4.71, 5.89, 7.64], [-3.32, 3.67, 8.46], [3.95, 7.35, 8.11], [-2.15, 6.06, 8.85], [2.72, 8.63, 8.85], [-0.95, 3.67, 9.66], [4.71, 7.35, 9.88], [-3.92, 4.95, 10.81], [0.95, 9.74, 10.81], [2.2, 7.35, 11.29], [-0.26, 3.67, 11.43], [-1.46, 2.39, 12.0], [-1.47, 4.96, 12.0], [4.54, 7.35, 12.82], [-4.38, 3.67, 13.13], [1.63, 8.64, 13.92], [-3.24, 6.05, 13.92], [-2.02, 3.67, 14.53], [0.42, 7.35, 14.53], [-0.79, 6.05, 15.15], [-0.79, 1.29, 15.15], [-4.52, 3.67, 15.94], [1.16, 7.35, 16.25], [-2.57, 4.97, 17.04], [-2.57, 2.38, 17.04], [3.53, 7.35, 17.66], [-3.78, 3.67, 17.66], [-0.12, 2.38, 18.28], [-0.12, 4.97, 18.28], [1.02, 7.35, 19.07], [-3.03, 3.67, 19.38], [3.0, 8.63, 20.13], [-1.88, 6.02, 20.09], [-0.63, 3.72, 20.8], [1.74, 7.41, 20.79], [-4.31, 5.98, 21.37], [0.65, 8.83, 21.32], [-2.2, 4.28, 22.73], [2.5, 7.52, 22.5], [-1.26, 5.35, 25.02], [-1.06, 2.7, 24.4], [0.15, 7.52, 24.09], [-2.48, 3.89, 24.62], [1.15, 9.98, 24.04], [-3.75, 5.28, 24.67], [2.48, 7.54, 25.34], [2.24, 4.06, 45.17], [-0.82, 2.97, 45.22], [1.58, 6.61, 44.7], [4.28, 6.9, 44.72], [1.62, 6.68, 42.14], [1.85, 3.21, 42.05], [4.32, 6.96, 42.03], [-7.64, 7.18, 41.81], [4.27, 6.88, 39.33], [1.25, 5.89, 39.09], [-1.18, 2.22, 39.09], [1.49, 2.46, 38.85], [-1.26, 2.21, 36.4], [3.84, 6.13, 36.16], [1.41, 2.45, 36.16], [-5.66, 10.04, 35.92], [1.33, 2.45, 33.47], [-1.68, 1.46, 33.23], [0.75, 5.14, 33.23], [3.42, 5.38, 32.99], [0.71, 5.1, 30.51], [0.93, 1.68, 30.23], [3.37, 5.32, 30.33], [-3.68, 12.9, 30.11], [3.36, 5.26, 27.7], [-6.19, 9.19, 27.43], [-3.7, 12.78, 27.48], [-9.22, 8.0, 27.01], [-1.01, 6.5, 45.17], [-4.06, 5.42, 45.22], [-1.66, 9.06, 44.7], [1.03, 9.35, 44.72], [-1.63, 9.13, 42.14], [-1.4, 5.65, 42.05], [1.07, 9.41, 42.03], [-1.14, 2.28, 41.81], [1.02, 9.33, 39.33], [-1.99, 8.34, 39.09], [-4.43, 4.67, 39.09], [-1.76, 4.91, 38.85], [-4.51, 4.66, 36.4], [0.6, 8.58, 36.16], [-1.84, 4.9, 36.16], [0.83, 5.14, 35.92], [-1.92, 4.9, 33.47], [-4.93, 3.91, 33.23], [-2.49, 7.58, 33.23], [0.17, 7.82, 32.99], [-2.53, 7.53, 30.52], [-2.28, 4.14, 30.22], [0.12, 7.76, 30.28], [2.78, 8.04, 30.07], [0.08, 7.83, 27.53], [0.46, 4.13, 26.89], [2.78, 7.81, 27.41], [-2.74, 3.31, 26.92], [-4.25, 8.95, 45.17], [-7.31, 7.87, 45.22], [-4.91, 11.51, 44.7], [-2.22, 11.8, 44.72], [-4.87, 11.58, 42.14], [-4.64, 8.1, 42.05], [-2.18, 11.86, 42.03], [-4.39, 4.73, 41.81], [-2.23, 11.78, 39.33], [-5.24, 10.79, 39.09], [-7.67, 7.12, 39.09], [-5.0, 7.36, 38.85], [-7.75, 7.11, 36.4], [-2.65, 11.02, 36.16], [-5.08, 7.35, 36.16], [-2.42, 7.59, 35.92], [-5.16, 7.35, 33.47], [-8.17, 6.36, 33.23], [-5.74, 10.03, 33.23], [-3.07, 10.27, 32.99], [-5.79, 9.99, 30.56], [-5.54, 6.57, 30.29], [-3.12, 10.21, 30.35], [-0.43, 10.47, 30.09], [-3.19, 10.15, 27.74], [-2.87, 6.79, 27.15], [-0.59, 10.53, 27.47], [-5.97, 5.81, 27.1]], "largest_force_eV_per_A": 0.044}, "notes_on_the_results": {"warnings": ["The joined cell has rearranged, moving an atom of F in BaTiF₆ by 3.6 Å, and another search could end elsewhere.", "The crystals have begun to react or mix, and the values include that. These atoms have lost at least half of their shortest bonds to their own crystal, and are bonded to the other: 1 F of BaTiF₆ (from Ti to Lu)."]}, "run_times": ["structure search with the learned potential PET-MAD and D3 (228 atoms): 883 s on 16 vCPUs (AMD EPYC).", "r²SCAN+rVV10 potentials and edges of a bulk crystal in our DFT code (8 atoms): 5 s on 16 vCPUs (AMD EPYC).", "HSE06 band edges of a bulk crystal in our DFT code (8 atoms): 7 s on 16 vCPUs (AMD EPYC).", "r²SCAN+rVV10 potentials and edges of a bulk crystal in our DFT code (4 atoms): 9 s on 16 vCPUs (AMD EPYC).", "HSE06 band edges of a bulk crystal in our DFT code (4 atoms): 22 s on 16 vCPUs (AMD EPYC).", "r²SCAN+rVV10 relaxation of a slab in our DFT code, 2 runs (84 to 228 atoms): 170 to 5,625 s each on 16 vCPUs (AMD EPYC, Intel Xeon).", "r²SCAN+rVV10 single point of a slab in our DFT code (228 atoms): 867 s on 60 vCPUs (Intel Xeon).", "r²SCAN+rVV10 relaxation of a slab in our DFT code (144 atoms): 257 s on 16 vCPUs (Intel Xeon).", "r²SCAN+rVV10 single point of a slab in our DFT code (144 atoms): 154 s on 16 vCPUs (AMD EPYC).", "r²SCAN+rVV10 single point of a slab in our DFT code (84 atoms): 201 s on 16 vCPUs (Intel Xeon)."]}